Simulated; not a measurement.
{"reaction": "Ti(NH2)3I + NH3 → Ti(NH2)4 + HI", "what": "Protolysis in the gas: the NH2 of NH3 takes the place of I on Ti, and that leaves with its H.", "about": "One reaction of two uncharged molecules in the gas. The first is a precursor for atomic layer or chemical vapour deposition, a fragment of one or the product of its earlier exchanges, and the other a co-reactant, etchant, by-product or radical that it may meet. Such reactions run where doses overlap, and are only analogues of those on a surface. The reaction was listed by rule, so the same pair may react faster in another way, and its molecules may never have been made. Each is taken as a monomer, though some, such as BH3 and many of Al's, dimerise. Formulas show which atoms are joined, and no multiple bonds.", "method": {"program": "PySCF 2.15.1, in Gaussian basis sets with density fitting. Elements beyond Kr have scalar-relativistic core potentials, and lighter ones no relativity.", "search": "The learned potential OrbMol-v2 searched each molecule's shapes, conformers and spins. It sought the path from random guesses with the bonds half made, and by drawing the free molecules together, and followed each saddle down on both sides. Isomers of one complex are taken to interconvert freely.", "structures": "The lowest few forms of each molecule and the lowest path's saddles were relaxed in ωB97X-D3(BJ), in def2-TZVP with def2-SVP on C and H. So were that path's intermediates, and the reactants' complex and the deepest one where the potential binds them by over 34 kJ/mol, in one whole spin. That functional also gave the harmonic vibrations (by finite differences), the dipoles, the Mayer bond orders and the Hirshfeld charges, whose free atoms are spherical, spin-restricted Hartree–Fock ones.", "energies": "Single points on those structures in def2-TZVPD, with no counterpoise correction. ωB97M-V is the main method, and each molecule has the spin that is lowest in it. Open shells are unrestricted, and so is a singlet saddle, pair's complex or molecule with a partly filled d shell, where ωB97X-D3(BJ) finds that lower. Those states were tested for stability only in that functional, from which the others start. The d⁰ molecules of Cr, Ru and Os were tested too, unless a doubt says otherwise, but are taken as open shells only where all four functionals prefer that by 8 kJ/mol or more, since exact exchange favours it. Other singlet molecules are restricted and untested. r²SCAN has no exact exchange, and usually puts barriers too low. Spin–orbit coupling is left out, but for the levels of free O, OH and halogen atoms, which are from separate first-order PBE0 runs in our DFT code.", "CCSD(T)": "On restricted Hartree–Fock orbitals with a frozen core, in def2-TZVPP, plus MP2's change on going to def2-QZVPP. It isn't extrapolated to a complete basis. Transition metals' outer s and p shells, and the d shells of Ga to Br and In to I, are correlated in these valence bases with no counterpoise correction, which overbinds their saddles and complexes (by up to 26 kJ/mol, or 39%, in a few tests in MP2).", "thermal_terms": "Ideal gases at 1 bar, of rigid rotors with unscaled harmonic vibrations, each in one conformer. The entropy of modes under about 100 cm⁻¹ is damped by Grimme's formula. All the methods share these terms.", "rates": "Transition-state theory from the free reactants over each saddle, with Eckart's tunnelling. That is in series with their meeting, as hard spheres 5 Å across, and with the products' parting, by detailed balance with such a meeting (or for a single product, with its falling apart at kT/h). They're forward rates, in the limit of high pressure, with any complex in a steady state. An error of 10 kJ/mol changes one eightfold at 300 °C. The shared entropies' error can be tenfold too, and isn't in the spread."}, "known_errors": ["Against measurements on small molecules, ωB97M-V missed three of our five marks. Its reaction enthalpies are off by 7 kJ/mol on average (8%) in 27 cases with no transition metal, which passed, and by 20 (24%) in 14 with one, which missed. Its 16 rates of abstraction are off threefold on average, which passed. Its 12 other rates are off twentyfold, and their changes between like cases by 106%, which missed. The worst are its only two of transition metals: Ti(NMe2)4 with NH3 is ten million times too slow, for no known reason, and Fe(CO)4 with H2, which changes spin, 20,000 times too fast. Its 20 activation energies are off by 7 kJ/mol (42%), which missed. In that order CCSD(T), which lacks that Ti case, is off by 6%, 16%, elevenfold, eightfold and 21%. Four more cases have no calculated rate. Nearly all the rates are of silanes and germanes, and none is of Mo, W, Ru, Rh or Ir, nor of an exchange between centres, a silylation, an addition to an oxo or a transfer of O.", "In 47 random cases with a rate, most of them small, a separate search from other random starts gave one over ten times higher in 1 (2%), by 300,000 times, and over ten times lower in 2.", "DFT refines only the potential's lowest saddle for a stage, unless that fails. "], "molecules": {"Ti(NH2)3I": {"spin": "singlet", "reacting_bonds": ["Ti–I 2.59 Å, order 0.99"], "dipole_D": 3.48, "symmetry_number": 3}, "NH3": {"spin": "singlet", "reacting_bonds": ["H–N 1.01 Å, order 1.00"], "dipole_D": 1.7, "symmetry_number": 3}, "Ti(NH2)4": {"spin": "singlet", "reacting_bonds": ["Ti–N 1.89 Å, order 1.06"], "dipole_D": 0.0, "symmetry_number": 2}, "HI": {"spin": "singlet", "reacting_bonds": ["H–I 1.61 Å, order 0.99"], "dipole_D": 0.51, "symmetry_number": 1}}, "reaction_enthalpy_at_298_K_kJ_mol": {"ωB97M-V": 87.8, "PW6B95-D3(BJ)": 96.2, "PBE0-D3(BJ)": 97.7, "r²SCAN-D4": 97.1, "CCSD(T)": 95.6, "range": "9.9 kJ/mol, 10% of their mean size", "signs": "agree"}, "of_which_zero_point_kJ_mol": -15.0, "reaction_entropy_at_298_K_J_mol_K": 4.7, "ωB97M-V_reaction_free_energy_at_1_bar_kJ_mol": {"100 °C": 85.9, "200 °C": 84.9, "300 °C": 83.6, "400 °C": 82.1}, "paths": [{"whole_spin": "singlet", "tries": 76, "path": "The lowest found. A lower one may exist.", "stages": [{"no_barrier": "On the potential the free products can fall together into the reactants' complex with no barrier. ωB97X-D3(BJ) single points at 20 places on that approach, from +2 to -167 kJ/mol over those molecules in their lowest spins, show none over 4 kJ/mol, though one between two of them wouldn't show, and that functional and basis tend to bind more than ωB97M-V does."}], "lowest_complexes_found": [{"what": "the reactants' complex", "enthalpy_over_the_free_reactants_at_298_K_kJ_mol": {"ωB97M-V": -44.1, "PW6B95-D3(BJ)": -41.7, "PBE0-D3(BJ)": -42.6, "r²SCAN-D4": -41.3, "range": "2.8 kJ/mol, 7% of their mean size", "signs": "agree"}, "entropy_at_298_K_J_mol_K": -138.0, "parting": ["Ti–I 2.69 Å, order 0.85", "H–N 1.01 Å, order 0.97"], "forming": ["Ti–N 2.33 Å, order 0.32", "H–I 3.11 Å, order 0.00"], "charge_on_the_first_reactants_atoms_e": -0.22}]}], "rates": {"no_saddle": "The methods enter only by the reaction's free energy, so their agreement says nothing of the rate's error.", "°C": [100, 200, 300, 400], "log10_rate_constant_cm3_per_molecule_and_s": {"ωB97M-V": [-21.6, -18.9, -17.1, -15.8], "PW6B95-D3(BJ)": [-22.7, -19.8, -17.8, -16.4], "PBE0-D3(BJ)": [-23.0, -20.0, -18.0, -16.6], "r²SCAN-D4": [-22.9, -19.9, -17.9, -16.5], "CCSD(T)": [-22.7, -19.7, -17.8, -16.4], "range": [1.4, 1.1, 0.9, 0.8]}, "ωB97M-V_log10_chance_per_collision": [-12.3, -9.7, -7.9, -6.7], "ωB97M-V_limited_at_300_°C_by": "the products' parting, so this is only a ceiling, and the need to line up can make the real rate far lower"}, "run_times": ["search over shapes, conformers and spins, with the learned potential OrbMol-v2, 4 runs (2 to 13 atoms): 7 to 45 s each on 4 vCPUs (AMD EPYC, Intel Xeon).", "ωB97X-D3(BJ) relaxations and vibrations, and single points in four functionals, in PySCF, 2 runs (11 to 13 atoms): 834 to 847 s each on 8 vCPUs (AMD EPYC, Intel Xeon).", "ωB97X-D3(BJ) relaxations and vibrations, and single points in four functionals, in PySCF, 2 runs (2 to 4 atoms): 11 to 16 s each on 4 vCPUs (AMD EPYC).", "search for a reaction's path, with the learned potential OrbMol-v2 (15 atoms): 463 s on 16 vCPUs (AMD EPYC).", "ωB97X-D3(BJ) single points along a path, in PySCF (15 atoms): 475 s on 8 vCPUs (AMD EPYC).", "ωB97X-D3(BJ) relaxation of a complex, its vibrations, and single points in four functionals, in PySCF (15 atoms): 1,965 s on 8 vCPUs (AMD EPYC).", "CCSD(T) in a triple-zeta basis, and MP2 in that and a quadruple-zeta one, in PySCF, 2 runs (11 to 13 atoms): 886 to 2,400 s each on 16 vCPUs (AMD EPYC).", "CCSD(T) in a triple-zeta basis, and MP2 in that and a quadruple-zeta one, in PySCF, 2 runs (2 to 4 atoms): 5 to 8 s each on 4 vCPUs (AMD EPYC)."]}